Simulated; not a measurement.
{"subject": "Diffusion of Ge along the Σ5 (210)[001] symmetric tilt boundary of Cu (fcc)", "series": ["Solutes and the host's own atoms diffusing along the Σ5 (210)[001] symmetric tilt boundary of Cu (fcc), in which the moving element changes", "Diffusion of Ge along grain boundaries of Cu (fcc), in which the boundary changes", "Diffusion of Ge along the Σ5 (210)[001] symmetric tilt boundary of metals, in which the host changes"], "method": "Plane-wave PAW r²SCAN, at a cutoff of 450 eV, with no spin–orbit coupling, zero-point energy, tunnelling or entropy. The periodic cell has 180 sites and one defect, 8.8 Å from its images. Its size is fixed, as are the atoms at its second boundary, 12.3 Å away. The perfect crystal's cell has 108 sites, and meshes that are about as dense. A learned potential proposed the defect's forms and the hops between them, some of several atoms at once, within about 4.5 Å of the boundary. An optimiser of ours then relaxed on r²SCAN's forces the forms that might be lowest, and the forms and saddles of the lowest routes, aiming at 0.03 eV/Å, on 4 k-points and with a Gaussian smearing of 0.25 eV. Those runs had no spin. It passed by those of the host's hops that the potential, corrected by the case's DFT results, put about 0.3 eV or more under their route's top. Each relaxed hop was traced from end to end, in steps that move no atom by more than about 1 Å, so a short one may have no points but its ends and its top. No frequencies were calculated. Each energy is a single point on 27 k-points, with a search for lower electronic states, extrapolated from a smearing of 0.15 eV. There the program solves a few k-points and interpolates to the rest, and the search's trials take a coarser mesh. The other methods are such single points on r²SCAN's deciding structures, on 27 k-points, scaled to their own volume of Cu: PBEsol (360 eV, lengths × 0.9964) and RPBE (360 eV, lengths × 1.0269). Lengths, charges and moments are r²SCAN's. A route is a chain of hops that carries Ge on without end, at least partly along the named direction, and its migration barrier is its highest point over that defect's lowest form. A guest and its vacancy or extra atom travel together, within about half the cell's width, so routes on which they part are left out. Each activation energy counts from the lowest state in its own cell, so where the boundary binds the mover it can have a higher one than the crystal and still carry more. An activation energy adds the cost of forming that defect from the lowest state of Ge in the same cell, with the host's atoms taken from or given to the perfect crystal.", "known_errors": "In random cases without a gap, a second search, twice as hard and on another potential, changed the easiest direction's value by 0.03 eV on average (2% of the mean value), and by over 0.1 eV in 4 of 32, and the other direction's by 0.02 eV on average (1% of the mean value), and by over 0.1 eV in 3 of 32. In tests, mostly of metals' grain boundaries, a new search in a cell of about twice the area changed the easiest direction's value by 0.15 eV on average (8% of the mean value), and by over 0.1 eV in 7 of 12, and the other direction's by 0.13 eV on average (6% of the mean value), and by over 0.1 eV in 3 of 11. One ordered boundary or interface at 0 K isn't a real one, which is more disordered and has many routes.", "lab_check": "This sort missed its lab check, of activation energies in metals. Differences between guests in one metal were off by 0.41 eV, or 148% of their measured size. Differences between metals' self-diffusion were off by 0.50 eV, or 54% of their measured size. Most guests' measurements are of the triple product, which includes segregation, and were compared with the route's top over the guest in the perfect crystal. The median of three of our higher-energy boundaries stood for a polycrystal. Each was taken in its easiest direction, though a real polycrystal needs the harder ones too.", "clean_boundary": {"method": "r²SCAN", "crystal": "fcc", "sigma": 5, "disorientation_deg": 36.87, "energy_J_m2": 0.999, "excess_volume_A": 0.35, "work_of_separation_J_m2": 2.86, "roomiest_hole_radius_A": 2.02, "roomiest_hole_radius_in_the_bulk_A": 1.79, "repeat_in_coincidence_cells": 1, "found_by": "A search of 1,082 trials on interatomic potentials, ranked by the learned PET-MAD, varied the grains' slide, the boundary's number of atoms and its repeat, at the crystal's composition. r²SCAN relaxed the lowest candidates, and this is the lowest of those that ended soundly, or the simplest that ties with it."}, "in_the_perfect_crystal": [{"defect": "Ge on a site", "searched": {"PET-MAD": {"starts": 5, "forms": 1}, "r²SCAN": {"forms": 1}}, "forms": [{"form": "A", "Ge": {"neighbours_A": {"Cu": [2.55, 2.55, 2.55, 2.55, 2.55, 2.55, 2.55, 2.55, 2.55, 2.55, 2.55, 2.55]}, "next_atom_beyond_those_A": 3.59, "Voronoi_volume_A3": 11.8, "from_the_nearest_Cu_site_A": 0.0, "Bader_charge_e": -0.04}, "over_the_lowest_form_eV": {"r²SCAN": 0.0}}], "lowest_form_over_the_lowest_state_of_Ge_here_eV": {"r²SCAN": 0.0, "PBEsol": 0.0, "RPBE": 0.0}}, {"defect": "Ge in place of Cu, with one Cu vacancy", "searched": {"PET-MAD": {"starts": 20, "forms": 6, "paths": 10}, "r²SCAN": {"forms": 1, "paths": 2, "further_tops_looked_at": 2}}, "forms": [{"form": "A", "Ge": {"neighbours_A": {"Cu": [2.5, 2.5, 2.5, 2.5, 2.54, 2.55, 2.58, 2.58, 2.58, 2.58, 2.6]}, "next_atom_beyond_those_A": 3.52, "Voronoi_volume_A3": 12.6, "from_the_nearest_Cu_site_A": 0.07, "Bader_charge_e": -0.03}, "emptiest_Cu_site_before_it_was_emptied": {"neighbours_A": {"Cu": [2.53, 2.53, 2.53, 2.53, 2.53, 2.53, 2.53, 2.53, 2.53, 2.53, 2.53, 2.53]}, "next_atom_beyond_those_A": 3.58, "Voronoi_volume_A3": 11.4}, "nearest_atom_to_that_site_now_A": 2.46, "Ge_to_that_A": 2.46, "over_the_lowest_form_eV": {"r²SCAN": 0.0}}], "lowest_form_over_the_lowest_state_of_Ge_here_eV": {"r²SCAN": 0.95, "PBEsol": 1.05, "RPBE": 0.84}, "main_hops": [{"hop": 1, "between_forms": ["A", "A"], "atoms_that_move_A": [["Ge", 2.38]], "Ge_at_the_top": {"neighbours_A": {"Cu": [2.33, 2.33, 2.33, 2.33, 2.75, 2.76, 2.76, 2.76]}, "next_atom_beyond_those_A": 3.33, "Voronoi_volume_A3": 14.6, "Bader_charge_e": 0.11}, "top_over_its_two_ends_eV": {"r²SCAN": [0.59, 0.59]}, "top_over_the_lowest_form_eV": {"r²SCAN": 0.59}}, {"hop": 2, "between_forms": ["A", "A"], "atoms_that_move_A": [["Cu", 2.5]], "Cu_at_the_top": {"neighbours_A": {"Cu": [2.32, 2.34, 2.35, 2.71, 2.71, 2.76, 2.76], "Ge": [2.34]}, "next_atom_beyond_those_A": 3.29, "Voronoi_volume_A3": 14.5, "Bader_charge_e": 0.08}, "top_over_its_two_ends_eV": {"r²SCAN": [0.8, 0.8]}, "top_over_the_lowest_form_eV": {"r²SCAN": 0.8}}], "lowest_route_in_any_direction": {"hops_in_a_repeat": 4, "repeat_A": 2.53, "highest_hop": 2, "migration_barrier_eV": {"r²SCAN": 0.8, "PBEsol": 0.82, "RPBE": 0.68}}}, {"defect": "Ge as an interstitial, or on a site beside an interstitial Cu atom", "not_calculated": "The learned potential put this defect's forms, and any routes that it found, over 1 eV above another's."}], "at_the_boundary": [{"defect": "Ge on a site", "searched": {"PET-MAD": {"starts": 22, "forms": 6}, "r²SCAN": {"forms": 1}}, "forms": [{"form": "A", "Ge": {"height_A": 1.12, "neighbours_A": {"Cu": [2.27, 2.43, 2.46, 2.46, 2.48, 2.48, 2.49, 2.66, 2.66, 2.74]}, "next_atom_beyond_those_A": 3.46, "Voronoi_volume_A3": 12.2, "from_the_nearest_Cu_site_A": 0.04, "Bader_charge_e": -0.05}, "over_the_lowest_form_eV": {"r²SCAN": 0.0}}], "lowest_form_over_the_lowest_state_of_Ge_here_eV": {"r²SCAN": 0.0, "PBEsol": 0.0, "RPBE": 0.0}}, {"defect": "Ge in place of Cu, with one Cu vacancy", "searched": {"PET-MAD": {"starts": 219, "forms": 184, "paths": 108}, "r²SCAN": {"forms": 17, "paths": 5}}, "forms": [{"form": "A", "Ge": {"height_A": 1.14, "neighbours_A": {"Cu": [2.27, 2.4, 2.44, 2.45, 2.48, 2.49, 2.5, 2.58, 2.64, 2.78]}, "next_atom_beyond_those_A": 3.43, "Voronoi_volume_A3": 11.9, "from_the_nearest_Cu_site_A": 0.07, "Bader_charge_e": -0.06}, "emptiest_Cu_site_before_it_was_emptied": {"height_A": 1.13, "neighbours_A": {"Cu": [2.27, 2.4, 2.44, 2.44, 2.45, 2.45, 2.47, 2.62, 2.62, 2.7]}, "next_atom_beyond_those_A": 3.44, "Voronoi_volume_A3": 11.8}, "nearest_atom_to_that_site_now_A": 1.7, "Ge_to_that_A": 3.56, "over_the_lowest_form_eV": {"r²SCAN": 0.0}}, {"form": "B", "Ge": {"height_A": 0.59, "neighbours_A": {"Cu": [2.55, 2.55, 2.55, 2.56, 2.6, 2.62, 2.72, 2.72, 2.79]}, "next_atom_beyond_those_A": 3.12, "Voronoi_volume_A3": 15.0, "from_the_nearest_Cu_site_A": 0.54, "Bader_charge_e": -0.03}, "emptiest_Cu_site_before_it_was_emptied": {"height_A": 1.13, "neighbours_A": {"Cu": [2.27, 2.4, 2.44, 2.44, 2.45, 2.45, 2.47, 2.62, 2.62, 2.7]}, "next_atom_beyond_those_A": 3.44, "Voronoi_volume_A3": 11.8}, "nearest_atom_to_that_site_now_A": 1.72, "Ge_to_that_A": 1.72, "over_the_lowest_form_eV": {"r²SCAN": 0.02}}, {"form": "C", "Ge": {"height_A": 1.11, "neighbours_A": {"Cu": [2.27, 2.41, 2.45, 2.46, 2.48, 2.49, 2.49, 2.64, 2.68, 2.69]}, "next_atom_beyond_those_A": 3.44, "Voronoi_volume_A3": 12.1, "from_the_nearest_Cu_site_A": 0.02, "Bader_charge_e": -0.04}, "emptiest_Cu_site_before_it_was_emptied": {"height_A": 1.13, "neighbours_A": {"Cu": [2.27, 2.4, 2.44, 2.44, 2.45, 2.45, 2.47, 2.62, 2.62, 2.7]}, "next_atom_beyond_those_A": 3.44, "Voronoi_volume_A3": 11.8}, "nearest_atom_to_that_site_now_A": 1.62, "Ge_to_that_A": 4.22, "over_the_lowest_form_eV": {"r²SCAN": 0.04}}, {"form": "D", "Ge": {"height_A": 1.11, "neighbours_A": {"Cu": [2.27, 2.41, 2.45, 2.46, 2.48, 2.49, 2.49, 2.62, 2.66, 2.71]}, "next_atom_beyond_those_A": 3.44, "Voronoi_volume_A3": 12.1, "from_the_nearest_Cu_site_A": 0.03, "Bader_charge_e": -0.04}, "emptiest_Cu_site_before_it_was_emptied": {"height_A": 1.13, "neighbours_A": {"Cu": [2.27, 2.4, 2.44, 2.44, 2.45, 2.45, 2.47, 2.62, 2.62, 2.7]}, "next_atom_beyond_those_A": 3.44, "Voronoi_volume_A3": 11.8}, "nearest_atom_to_that_site_now_A": 1.62, "Ge_to_that_A": 4.22, "over_the_lowest_form_eV": {"r²SCAN": 0.04}}, {"form": "E", "Ge": {"height_A": 1.2, "neighbours_A": {"Cu": [2.44, 2.46, 2.54, 2.6, 2.6, 2.69, 2.7, 2.7, 2.84]}, "next_atom_beyond_those_A": 3.1, "Voronoi_volume_A3": 14.2, "from_the_nearest_Cu_site_A": 0.64, "Bader_charge_e": 0.0}, "emptiest_Cu_site_before_it_was_emptied": {"height_A": 1.13, "neighbours_A": {"Cu": [2.27, 2.4, 2.44, 2.44, 2.45, 2.45, 2.47, 2.62, 2.62, 2.7]}, "next_atom_beyond_those_A": 3.44, "Voronoi_volume_A3": 11.8}, "nearest_atom_to_that_site_now_A": 1.77, "Ge_to_that_A": 1.96, "over_the_lowest_form_eV": {"r²SCAN": 0.17}}, {"form": "F", "Ge": {"height_A": 1.67, "neighbours_A": {"Cu": [2.44, 2.47, 2.49, 2.53, 2.56, 2.59, 2.61, 2.62, 2.64, 2.65, 2.65]}, "next_atom_beyond_those_A": 3.41, "Voronoi_volume_A3": 12.7, "from_the_nearest_Cu_site_A": 0.02, "Bader_charge_e": -0.0}, "emptiest_Cu_site_before_it_was_emptied": {"height_A": 1.13, "neighbours_A": {"Cu": [2.27, 2.4, 2.44, 2.44, 2.45, 2.45, 2.47, 2.62, 2.62, 2.7]}, "next_atom_beyond_those_A": 3.44, "Voronoi_volume_A3": 11.8}, "nearest_atom_to_that_site_now_A": 1.65, "Ge_to_that_A": 4.36, "over_the_lowest_form_eV": {"r²SCAN": 0.31}}], "lowest_form_over_the_lowest_state_of_Ge_here_eV": {"r²SCAN": 0.43, "PBEsol": 0.42, "RPBE": 0.35}, "main_hops": [{"hop": 1, "between_forms": ["E", "C"], "atoms_that_move_A": [["Cu", 2.38], ["Ge", 1.96], ["Cu", 1.61]], "Ge_at_the_top": {"height_A": 1.15, "neighbours_A": {"Cu": [2.32, 2.38, 2.41, 2.46, 2.47, 2.56, 2.68]}, "next_atom_beyond_those_A": 2.94, "Voronoi_volume_A3": 13.7, "Bader_charge_e": 0.01}, "top_over_its_two_ends_eV": {"r²SCAN": [0.32, 0.45]}, "top_over_the_lowest_form_eV": {"r²SCAN": 0.49}}, {"hop": 2, "between_forms": ["F", "E"], "atoms_that_move_A": [["Cu", 2.39], ["Cu", 2.34]], "Cu_at_the_top": {"height_A": 1.34, "neighbours_A": {"Cu": [2.36, 2.36, 2.4, 2.44, 2.52, 2.53, 2.58, 2.75, 2.83, 2.91]}, "next_atom_beyond_those_A": 3.1, "Voronoi_volume_A3": 12.6, "Bader_charge_e": 0.01}, "top_over_its_two_ends_eV": {"r²SCAN": [0.31, 0.46]}, "top_over_the_lowest_form_eV": {"r²SCAN": 0.63}}], "lowest_route_along_[001]": {"hops_in_a_repeat": 7, "repeat_A": {"[001]": 1.79, "[1-20]": 4.0}, "highest_hop": 2, "migration_barrier_eV": {"r²SCAN": 0.63, "PBEsol": 0.58, "RPBE": 0.53}}, "lowest_route_along_[1-20]": {"hops_in_a_repeat": 7, "repeat_A": {"[001]": 1.79, "[1-20]": 4.0}, "highest_hop": 2, "migration_barrier_eV": {"r²SCAN": 0.63, "PBEsol": 0.58, "RPBE": 0.53}}}, {"defect": "Ge as an interstitial, or on a site beside an interstitial Cu atom", "searched": {"PET-MAD": {"starts": 153, "forms": 26, "paths": 216}, "r²SCAN": {"forms": 10, "paths": 12, "further_tops_looked_at": 5}}, "forms": [{"form": "A", "Ge": {"height_A": 1.12, "neighbours_A": {"Cu": [2.29, 2.45, 2.45, 2.46, 2.47, 2.51, 2.52, 2.53, 2.67, 2.68]}, "next_atom_beyond_those_A": 3.47, "Voronoi_volume_A3": 12.1, "from_the_nearest_Cu_site_A": 0.09, "Bader_charge_e": -0.05}, "Cu_atom_farthest_off_a_site": {"height_A": 0.0, "neighbours_A": {"Cu": [2.26, 2.26, 2.34, 2.35, 2.35, 2.35, 2.37, 2.52, 2.55, 2.88, 2.9]}, "next_atom_beyond_those_A": 3.55, "Voronoi_volume_A3": 10.4, "from_the_nearest_Cu_site_A": 1.97}, "Ge_to_that_A": 4.75, "host_atoms_well_off_their_sites": 1, "over_the_lowest_form_eV": {"r²SCAN": 0.0}}, {"form": "B", "Ge": {"height_A": 1.14, "neighbours_A": {"Cu": [2.29, 2.45, 2.47, 2.49, 2.49, 2.49, 2.49, 2.69, 2.69, 2.69]}, "next_atom_beyond_those_A": 3.51, "Voronoi_volume_A3": 12.4, "from_the_nearest_Cu_site_A": 0.09, "Bader_charge_e": -0.05}, "Cu_atom_farthest_off_a_site": {"height_A": 0.01, "neighbours_A": {"Cu": [2.26, 2.27, 2.34, 2.34, 2.35, 2.35, 2.38, 2.56, 2.56, 2.89, 2.9]}, "next_atom_beyond_those_A": 3.55, "Voronoi_volume_A3": 10.5, "from_the_nearest_Cu_site_A": 1.96}, "Ge_to_that_A": 3.56, "host_atoms_well_off_their_sites": 1, "over_the_lowest_form_eV": {"r²SCAN": 0.05}}, {"form": "C", "Ge": {"height_A": 1.14, "neighbours_A": {"Cu": [2.35, 2.36, 2.38, 2.42, 2.45, 2.47, 2.53, 2.61, 2.74, 2.79, 2.98]}, "next_atom_beyond_those_A": 3.43, "Voronoi_volume_A3": 12.0, "from_the_nearest_Cu_site_A": 0.21, "Bader_charge_e": -0.02}, "Cu_atom_farthest_off_a_site": {"height_A": 0.02, "neighbours_A": {"Cu": [2.27, 2.27, 2.35, 2.35, 2.36, 2.39, 2.56, 2.6, 2.84, 2.93], "Ge": [2.36]}, "next_atom_beyond_those_A": 3.55, "Voronoi_volume_A3": 10.6, "from_the_nearest_Cu_site_A": 1.96}, "Ge_to_that_A": 2.36, "host_atoms_well_off_their_sites": 1, "over_the_lowest_form_eV": {"r²SCAN": 0.15}}, {"form": "D", "Ge": {"height_A": 1.14, "neighbours_A": {"Cu": [2.35, 2.36, 2.38, 2.42, 2.46, 2.47, 2.53, 2.6, 2.76, 2.81, 2.97]}, "next_atom_beyond_those_A": 3.41, "Voronoi_volume_A3": 12.0, "from_the_nearest_Cu_site_A": 0.22, "Bader_charge_e": -0.02}, "Cu_atom_farthest_off_a_site": {"height_A": 0.02, "neighbours_A": {"Cu": [2.27, 2.27, 2.35, 2.35, 2.36, 2.4, 2.57, 2.6, 2.84, 2.93], "Ge": [2.36]}, "next_atom_beyond_those_A": 3.55, "Voronoi_volume_A3": 10.6, "from_the_nearest_Cu_site_A": 1.96}, "Ge_to_that_A": 2.36, "host_atoms_well_off_their_sites": 1, "over_the_lowest_form_eV": {"r²SCAN": 0.15}}, {"form": "E", "Ge": {"height_A": 0.0, "neighbours_A": {"Cu": [2.62, 2.62, 2.63, 2.63, 2.63, 2.63, 2.64, 2.64, 2.69, 2.69, 2.75, 2.76]}, "next_atom_beyond_those_A": 3.58, "Voronoi_volume_A3": 13.8, "from_the_nearest_Cu_site_A": 0.09, "Bader_charge_e": -0.03}, "Cu_atom_farthest_off_a_site": {"height_A": 0.0, "neighbours_A": {"Cu": [2.26, 2.26, 2.34, 2.34, 2.34, 2.35, 2.37, 2.54, 2.54, 2.88, 2.9]}, "next_atom_beyond_those_A": 3.56, "Voronoi_volume_A3": 10.3, "from_the_nearest_Cu_site_A": 1.97}, "Ge_to_that_A": 5.65, "host_atoms_well_off_their_sites": 1, "over_the_lowest_form_eV": {"r²SCAN": 0.2}}, {"form": "F", "Ge": {"height_A": 0.0, "neighbours_A": {"Cu": [2.6, 2.6, 2.61, 2.61, 2.62, 2.63, 2.66, 2.66, 2.67, 2.67, 2.76, 2.76]}, "next_atom_beyond_those_A": 3.51, "Voronoi_volume_A3": 13.6, "from_the_nearest_Cu_site_A": 0.12, "Bader_charge_e": -0.04}, "Cu_atom_farthest_off_a_site": {"height_A": 0.0, "neighbours_A": {"Cu": [2.26, 2.26, 2.35, 2.35, 2.35, 2.35, 2.38, 2.55, 2.56, 2.89, 2.9]}, "next_atom_beyond_those_A": 3.53, "Voronoi_volume_A3": 10.4, "from_the_nearest_Cu_site_A": 1.97}, "Ge_to_that_A": 4.25, "host_atoms_well_off_their_sites": 1, "over_the_lowest_form_eV": {"r²SCAN": 0.2}}, {"form": "G", "Ge": {"height_A": 0.0, "neighbours_A": {"Cu": [2.28, 2.28, 2.36, 2.36, 2.36, 2.36, 2.42, 2.58, 2.58]}, "next_atom_beyond_those_A": 2.96, "Voronoi_volume_A3": 10.7, "from_the_nearest_Cu_site_A": 1.95, "Bader_charge_e": -0.05}, "over_the_lowest_form_eV": {"r²SCAN": 0.23}}, {"form": "H", "Ge": {"height_A": 0.0, "neighbours_A": {"Cu": [2.37, 2.49, 2.49, 2.58, 2.58, 2.59, 2.59, 2.73, 2.74, 2.91, 2.92, 2.94, 2.94]}, "next_atom_beyond_those_A": 3.64, "Voronoi_volume_A3": 13.1, "from_the_nearest_Cu_site_A": 0.35, "Bader_charge_e": 0.0}, "Cu_atom_farthest_off_a_site": {"height_A": 0.0, "neighbours_A": {"Cu": [2.28, 2.28, 2.35, 2.35, 2.35, 2.36, 2.58, 2.58, 2.86, 2.88], "Ge": [2.37]}, "next_atom_beyond_those_A": 3.61, "Voronoi_volume_A3": 10.5, "from_the_nearest_Cu_site_A": 2.01}, "Ge_to_that_A": 2.37, "host_atoms_well_off_their_sites": 1, "over_the_lowest_form_eV": {"r²SCAN": 0.31}}, {"form": "I", "Ge": {"height_A": 1.19, "neighbours_A": {"Cu": [2.35, 2.38, 2.4, 2.42, 2.51, 2.52, 2.55, 2.58, 2.78]}, "next_atom_beyond_those_A": 2.98, "Voronoi_volume_A3": 12.4, "from_the_nearest_Cu_site_A": 0.53, "Bader_charge_e": -0.03}, "Cu_atom_farthest_off_a_site": {"height_A": 0.05, "neighbours_A": {"Cu": [2.26, 2.28, 2.35, 2.38, 2.39, 2.4, 2.56, 2.6, 2.91, 2.92], "Ge": [2.4]}, "next_atom_beyond_those_A": 3.44, "Voronoi_volume_A3": 10.8, "from_the_nearest_Cu_site_A": 1.93}, "Ge_to_that_A": 2.4, "host_atoms_well_off_their_sites": 2, "over_the_lowest_form_eV": {"r²SCAN": 0.4}}], "lowest_form_over_the_lowest_state_of_Ge_here_eV": {"r²SCAN": 0.28, "PBEsol": 0.29, "RPBE": 0.25}, "main_hops": [{"hop": 1, "between_forms": ["C", "G"], "atoms_that_move_A": [["Cu", 2.11], ["Ge", 2.07]], "Ge_at_the_top": {"height_A": 0.28, "neighbours_A": {"Cu": [2.26, 2.31, 2.39, 2.43, 2.45, 2.5, 2.53, 2.58, 2.63]}, "next_atom_beyond_those_A": 2.98, "Voronoi_volume_A3": 11.8, "Bader_charge_e": -0.02}, "top_over_its_two_ends_eV": {"r²SCAN": [0.47, 0.39]}, "top_over_the_lowest_form_eV": {"r²SCAN": 0.62}}, {"hop": 2, "between_forms": ["D", "G"], "atoms_that_move_A": [["Cu", 2.1], ["Ge", 2.08]], "Ge_at_the_top": {"height_A": 0.27, "neighbours_A": {"Cu": [2.26, 2.32, 2.38, 2.42, 2.45, 2.49, 2.53, 2.57, 2.62, 2.93]}, "next_atom_beyond_those_A": 3.29, "Voronoi_volume_A3": 11.7, "Bader_charge_e": -0.02}, "top_over_its_two_ends_eV": {"r²SCAN": [0.47, 0.39]}, "top_over_the_lowest_form_eV": {"r²SCAN": 0.63}}, {"hop": 3, "between_forms": ["I", "C"], "atoms_that_move_A": [["Cu", 2.13], ["Cu", 2.02], ["Cu", 1.13]], "Cu_at_the_top": {"height_A": 0.38, "neighbours_A": {"Cu": [2.28, 2.39, 2.47, 2.5, 2.53, 2.53, 2.61], "Ge": [2.36]}, "next_atom_beyond_those_A": 2.95, "Voronoi_volume_A3": 12.5, "Bader_charge_e": -0.02}, "top_over_its_two_ends_eV": {"r²SCAN": [0.25, 0.5]}, "top_over_the_lowest_form_eV": {"r²SCAN": 0.65}}, {"hop": 4, "between_forms": ["G", "H"], "atoms_that_move_A": [["Ge", 2.35], ["Cu", 2.07]], "Ge_at_the_top": {"height_A": 0.0, "neighbours_A": {"Cu": [2.25, 2.25, 2.36, 2.4, 2.4, 2.58, 2.68, 2.69]}, "next_atom_beyond_those_A": 3.06, "Voronoi_volume_A3": 12.6, "Bader_charge_e": 0.08}, "top_over_its_two_ends_eV": {"r²SCAN": [0.65, 0.57]}, "top_over_the_lowest_form_eV": {"r²SCAN": 0.89}}, {"hop": 5, "between_forms": ["G", "one that isn't listed"], "atoms_that_move_A": [["Cu", 2.34], ["Ge", 2.18]], "Ge_at_the_top": {"height_A": 0.01, "neighbours_A": {"Cu": [2.31, 2.31, 2.34, 2.39, 2.39, 2.54, 2.55, 2.63, 2.64]}, "next_atom_beyond_those_A": 3.17, "Voronoi_volume_A3": 12.1, "Bader_charge_e": 0.02}, "top_over_the_lowest_form_eV": {"r²SCAN": 0.9}}, {"hop": 6, "between_forms": ["E", "F"], "atoms_that_move_A": [["Cu", 2.38], ["Cu", 2.19]], "Cu_at_the_top": {"height_A": 0.0, "neighbours_A": {"Cu": [2.23, 2.24, 2.31, 2.4, 2.4, 2.51, 2.63, 2.64]}, "next_atom_beyond_those_A": 3.08, "Voronoi_volume_A3": 12.2, "Bader_charge_e": -0.0}, "top_over_its_two_ends_eV": {"r²SCAN": [0.71, 0.71]}, "top_over_the_lowest_form_eV": {"r²SCAN": 0.91}}], "lowest_route_along_[001]": {"hops_in_a_repeat": 4, "repeat_A": {"[001]": 3.58, "[1-20]": 0.0}, "highest_hop": 3, "migration_barrier_eV": {"r²SCAN": 0.65, "PBEsol": 0.65, "RPBE": 0.55}}, "lowest_route_along_[1-20]": {"hops_in_a_repeat": 5, "repeat_A": {"[001]": 1.79, "[1-20]": 4.0}, "highest_hop": 6, "migration_barrier_eV": {"r²SCAN": 0.91, "PBEsol": 0.92, "RPBE": 0.8}}}], "result": {"in the perfect crystal": {"carried_in_r²SCAN_by": "Ge in place of Cu, with one Cu vacancy", "activation_energy_eV": {"r²SCAN": 1.75, "PBEsol": 1.88, "RPBE": 1.52}}, "along [001]": {"carried_in_r²SCAN_by": "Ge as an interstitial, or on a site beside an interstitial Cu atom", "activation_energy_eV": {"r²SCAN": 0.92, "PBEsol": 0.94, "RPBE": 0.8}}, "along [1-20]": {"carried_in_r²SCAN_by": "Ge in place of Cu, with one Cu vacancy", "activation_energy_eV": {"r²SCAN": 1.06, "PBEsol": 0.99, "RPBE": 0.87}}, "segregation_energy_eV_negative_if_bound": {"r²SCAN": -0.42, "PBEsol": -0.41, "RPBE": -0.35}, "easiest_top_over_the_lowest_state_in_the_perfect_crystal_eV": {"r²SCAN": 0.51, "PBEsol": 0.53, "RPBE": 0.45}, "easiest_direction_less_the_perfect_crystal_eV": {"r²SCAN": -0.83, "PBEsol": -0.94, "RPBE": -0.72}, "agreement": "The methods agree on the sign. In r²SCAN, PBEsol and RPBE the activation energy is lower along the boundary. They span 0.22 eV, or 23% of the largest.", "with_the_segregation_energy_counted": {"about": "That difference plus the segregation energy is the change in the activation energy of the flux of Ge, while it's dilute and in equilibrium with the perfect crystal. A strongly bound one soon fills its sites, and then gains less.", "easiest_direction_less_the_perfect_crystal_eV": {"r²SCAN": -1.25, "PBEsol": -1.34, "RPBE": -1.07}, "agreement": "The methods agree on the sign. In r²SCAN, PBEsol and RPBE that flux has a lower activation energy along the boundary. They span 0.27 eV, or 20% of the largest."}, "log10_rates": {"about": "The common logarithm of (kT/h) exp(−E/kT), per second, with that activation energy as E. The prefactor is assumed, and entropies and correlation are left out, so it may be off by a few powers of ten.", "at_100_C": {"easiest direction": {"r²SCAN": 0.5, "PBEsol": 0.2, "RPBE": 2.1, "spread": 1.9}, "perfect crystal": {"r²SCAN": -10.7, "PBEsol": -12.5, "RPBE": -7.6, "spread": 4.9}}, "at_400_C": {"easiest direction": {"r²SCAN": 6.3, "PBEsol": 6.1, "RPBE": 7.2, "spread": 1.1}, "perfect crystal": {"r²SCAN": 0.0, "PBEsol": -0.9, "RPBE": 1.8, "spread": 2.7}}}}, "structures": {"of": "Ge as an interstitial, or on a site beside an interstitial Cu atom, at the boundary, relaxed in r²SCAN", "cell_A": [[10.727, 0.0, 0.0], [3.5757, 7.9954, 0.0], [0.0, 0.0, 24.6857]], "boundary_at_z_A": 12.34, "symbols": "Cu Cu Cu Cu Cu Cu Cu Cu Cu Cu Cu Cu Cu Cu Cu Cu Cu Cu Cu Cu Cu Cu Cu Cu Cu Cu Cu Cu Cu Cu Cu Cu Cu Cu Cu Cu Cu Cu Cu Cu Cu Cu Cu Cu Cu Cu Cu Cu Cu Cu Cu Cu Cu Cu Cu Cu Cu Cu Cu Cu Cu Cu Cu Cu Cu Cu Cu Cu Cu Cu Cu Cu Cu Cu Cu Cu Cu Cu Cu Cu Cu Cu Cu Cu Cu Cu Cu Cu Cu Cu Cu Cu Cu Cu Cu Cu Cu Cu Cu Cu Cu Cu Cu Cu Cu Cu Cu Cu Cu Cu Cu Cu Cu Cu Cu Cu Cu Cu Cu Cu Cu Cu Cu Cu Cu Cu Cu Cu Cu Cu Cu Cu Cu Cu Cu Cu Cu Cu Cu Cu Cu Cu Cu Cu Cu Cu Cu Cu Cu Cu Cu Cu Cu Cu Cu Cu Cu Cu Cu Cu Cu Cu Cu Cu Cu Cu Cu Cu Cu Cu Cu Cu Cu Cu Cu Cu Cu Cu Cu Cu Ge", "lowest_form_A": [[-0.89, 3.9, 0.0], [0.89, 2.36, 1.13], [2.68, 0.77, 1.67], [2.68, 0.77, 23.01], [0.89, 2.36, 23.55], [2.68, 3.9, 0.0], [4.47, 2.36, 1.13], [6.26, 0.77, 1.67], [6.26, 0.77, 23.01], [4.47, 2.36, 23.55], [0.89, 7.9, 0.0], [2.68, 6.36, 1.13], [4.47, 4.77, 1.67], [4.47, 4.77, 23.01], [2.68, 6.36, 23.55], [6.26, 3.9, 0.0], [8.04, 2.36, 1.13], [9.83, 0.77, 1.67], [9.83, 0.77, 23.01], [8.04, 2.36, 23.55], [4.47, 7.9, 0.0], [6.26, 6.36, 1.13], [8.04, 4.77, 1.67], [8.04, 4.77, 23.01], [6.26, 6.36, 23.55], [8.04, 7.9, 0.0], [9.83, 6.36, 1.13], [11.62, 4.77, 1.67], [11.62, 4.77, 23.01], [9.83, 6.36, 23.55], [-0.89, 3.21, 2.55], [0.9, 1.56, 3.39], [0.9, 3.98, 4.15], [-0.89, 2.38, 4.94], [0.9, 0.78, 5.75], [0.9, 3.18, 6.55], [2.68, 1.58, 7.34], [0.91, -0.03, 8.13], [0.9, 2.41, 8.93], [2.7, 0.77, 9.74], [-0.95, 3.16, 10.63], [2.73, -0.01, 12.36], [0.9, 1.54, 13.51], [-0.93, 3.14, 14.07], [2.69, 0.74, 14.96], [0.9, 2.39, 15.76], [0.91, -0.03, 16.55], [2.68, 1.57, 17.35], [0.9, 3.17, 18.14], [0.9, 0.77, 18.93], [-0.88, 2.38, 19.74], [0.9, 3.98, 20.54], [0.9, 1.56, 21.3], [-0.89, 3.2, 22.14], [2.68, 3.21, 2.55], [4.47, 1.56, 3.39], [4.46, 3.98, 4.14], [2.68, 2.38, 4.94], [4.46, 0.78, 5.75], [4.46, 3.18, 6.53], [6.24, 1.57, 7.32], [4.45, -0.03, 8.13], [4.47, 2.38, 8.91], [6.22, 0.76, 9.7], [2.72, 3.18, 10.64], [4.51, 1.58, 11.21], [6.23, -0.01, 12.35], [4.48, 1.57, 13.49], [2.72, 3.15, 14.06], [6.23, 0.75, 14.98], [4.47, 2.37, 15.78], [4.46, -0.04, 16.56], [6.25, 1.56, 17.37], [4.46, 3.17, 18.16], [4.46, 0.77, 18.94], [2.68, 2.38, 19.74], [4.46, 3.98, 20.55], [4.47, 1.56, 21.3], [2.68, 3.2, 22.14], [0.89, 7.2, 2.56], [2.68, 5.56, 3.4], [2.68, 7.98, 4.14], [0.89, 6.38, 4.96], [2.68, 4.78, 5.77], [2.69, 7.17, 6.52], [4.48, 5.56, 7.34], [2.68, 3.98, 8.18], [2.72, 6.38, 8.89], [4.53, 4.73, 9.73], [0.88, 7.25, 10.35], [2.82, 5.56, 11.17], [4.53, 3.99, 12.35], [2.82, 5.54, 13.52], [0.89, 7.23, 14.34], [4.52, 4.71, 14.96], [2.72, 6.36, 15.8], [2.68, 3.96, 16.51], [4.48, 5.56, 17.35], [2.7, 7.16, 18.16], [2.68, 4.77, 18.92], [0.9, 6.37, 19.73], [2.68, 7.97, 20.55], [2.68, 5.56, 21.29], [0.9, 7.2, 22.13], [6.26, 3.21, 2.55], [8.05, 1.57, 3.38], [8.05, 3.98, 4.14], [6.25, 2.38, 4.94], [8.05, 0.78, 5.73], [8.05, 3.17, 6.53], [9.85, 1.58, 7.33], [8.05, -0.01, 8.06], [8.04, 2.36, 8.91], [9.84, 0.76, 9.72], [6.27, 3.16, 10.62], [8.01, 1.54, 11.2], [8.03, -1.82, 12.34], [8.03, 1.54, 13.49], [6.26, 3.14, 14.06], [9.85, 0.75, 14.98], [8.04, 2.35, 15.78], [8.04, -0.02, 16.63], [9.85, 1.57, 17.36], [8.05, 3.16, 18.15], [8.05, 0.78, 18.96], [6.25, 2.38, 19.75], [8.05, 3.97, 20.54], [8.05, 1.56, 21.3], [6.26, 3.2, 22.14], [4.47, 7.2, 2.55], [6.26, 5.56, 3.39], [6.26, 7.98, 4.13], [4.47, 6.38, 4.94], [6.26, 4.77, 5.75], [6.26, 7.17, 6.52], [8.03, 5.56, 7.33], [6.26, 3.95, 8.12], [6.26, 6.38, 8.9], [8.0, 4.72, 9.71], [4.52, 7.17, 10.61], [6.28, 5.58, 11.21], [8.0, 3.95, 12.35], [6.27, 5.56, 13.49], [4.51, 7.16, 14.1], [8.0, 4.7, 14.98], [6.26, 6.36, 15.79], [6.26, 3.93, 16.56], [8.04, 5.55, 17.36], [6.26, 7.16, 18.16], [6.26, 4.76, 18.93], [4.47, 6.37, 19.74], [6.26, 7.97, 20.55], [6.26, 5.55, 21.3], [4.47, 7.2, 22.14], [8.05, 7.2, 2.55], [9.84, 5.56, 3.4], [9.83, 7.98, 4.14], [8.04, 6.38, 4.94], [9.84, 4.77, 5.77], [9.82, 7.17, 6.52], [11.62, 5.56, 7.38], [9.83, 3.97, 8.17], [9.79, 6.37, 8.89], [11.61, 4.78, 9.82], [8.01, 7.2, 10.6], [9.67, 5.55, 11.17], [11.61, 3.81, 12.36], [9.69, 5.52, 13.52], [8.02, 7.18, 14.09], [11.62, 4.74, 14.86], [9.79, 6.36, 15.8], [9.83, 3.95, 16.52], [11.62, 5.56, 17.31], [9.82, 7.16, 18.17], [9.84, 4.76, 18.92], [8.04, 6.37, 19.74], [9.83, 7.97, 20.55], [9.84, 5.56, 21.29], [8.04, 7.2, 22.14], [-0.92, -0.03, 12.37], [0.89, 1.56, 11.22]], "top_of_the_easiest_route_A": [[-0.89, 3.9, 0.0], [0.89, 2.36, 1.13], [2.68, 0.77, 1.67], [2.68, 0.77, 23.01], [0.89, 2.36, 23.55], [2.68, 3.9, 0.0], [4.47, 2.36, 1.13], [6.26, 0.77, 1.67], [6.26, 0.77, 23.01], [4.47, 2.36, 23.55], [0.89, 7.9, 0.0], [2.68, 6.36, 1.13], [4.47, 4.77, 1.67], [4.47, 4.77, 23.01], [2.68, 6.36, 23.55], [6.26, 3.9, 0.0], [8.04, 2.36, 1.13], [9.83, 0.77, 1.67], [9.83, 0.77, 23.01], [8.04, 2.36, 23.55], [4.47, 7.9, 0.0], [6.26, 6.36, 1.13], [8.04, 4.77, 1.67], [8.04, 4.77, 23.01], [6.26, 6.36, 23.55], [8.04, 7.9, 0.0], [9.83, 6.36, 1.13], [11.62, 4.77, 1.67], [11.62, 4.77, 23.01], [9.83, 6.36, 23.55], [-0.89, 3.19, 2.55], [0.9, 1.54, 3.39], [0.89, 3.94, 4.13], [-0.91, 2.33, 4.92], [0.89, 0.72, 5.74], [0.87, 3.1, 6.5], [2.68, 1.48, 7.32], [0.84, -0.13, 8.09], [0.86, 2.28, 8.86], [-0.88, 3.08, 10.61], [0.86, 1.5, 11.2], [2.37, -0.3, 12.24], [0.84, 1.6, 13.5], [-0.91, 3.22, 14.07], [2.7, 0.83, 14.86], [0.86, 2.43, 15.79], [0.9, 0.03, 16.52], [2.7, 1.62, 17.29], [0.9, 3.22, 18.16], [0.91, 0.81, 18.91], [-0.89, 2.41, 19.74], [0.9, 4.0, 20.55], [0.9, 1.58, 21.29], [-0.89, 3.21, 22.13], [2.68, 3.19, 2.55], [4.47, 1.54, 3.39], [4.47, 3.94, 4.14], [2.69, 2.33, 4.95], [4.47, 0.71, 5.77], [4.49, 3.09, 6.53], [6.27, 1.5, 7.33], [4.47, -0.14, 8.2], [4.47, 2.23, 8.93], [6.4, 0.64, 9.66], [2.68, 3.07, 10.48], [5.56, 1.86, 12.72], [6.57, -0.25, 12.25], [3.1, 1.94, 12.52], [2.62, 3.33, 14.28], [6.26, 0.84, 14.92], [4.49, 2.42, 15.66], [4.47, 0.04, 16.51], [6.25, 1.63, 17.32], [4.47, 3.21, 18.12], [4.47, 0.81, 18.91], [2.69, 2.41, 19.72], [4.47, 4.0, 20.54], [4.47, 1.58, 21.29], [2.68, 3.21, 22.13], [0.89, 7.18, 2.55], [2.68, 5.54, 3.39], [2.68, 7.94, 4.12], [0.88, 6.33, 4.93], [2.68, 4.71, 5.73], [2.68, 7.1, 6.48], [4.47, 5.48, 7.29], [2.68, 3.84, 8.06], [2.67, 6.26, 8.84], [4.4, 4.62, 9.65], [1.02, 7.07, 10.52], [2.66, 5.43, 11.19], [4.39, 4.08, 12.47], [2.64, 5.65, 13.48], [0.9, 7.22, 14.13], [4.48, 4.84, 14.97], [2.67, 6.42, 15.79], [2.68, 4.03, 16.59], [4.48, 5.64, 17.35], [2.69, 7.22, 18.16], [2.69, 4.82, 18.94], [0.89, 6.42, 19.74], [2.68, 8.01, 20.54], [2.68, 5.58, 21.3], [0.9, 7.22, 22.14], [6.25, 3.19, 2.55], [8.04, 1.53, 3.38], [8.04, 3.94, 4.13], [6.26, 2.33, 4.94], [8.03, 0.71, 5.73], [8.04, 3.11, 6.52], [9.81, 1.51, 7.3], [8.08, -0.12, 8.09], [8.06, 2.33, 8.9], [9.82, 0.7, 9.7], [6.18, 3.03, 10.61], [8.07, 1.52, 11.2], [9.8, -0.02, 12.34], [8.04, 1.63, 13.49], [6.36, 3.35, 14.25], [9.81, 0.79, 14.95], [8.07, 2.45, 15.79], [8.04, 0.03, 16.55], [9.83, 1.62, 17.35], [8.05, 3.22, 18.16], [8.04, 0.82, 18.92], [6.25, 2.41, 19.73], [8.04, 4.0, 20.55], [8.04, 1.58, 21.29], [6.26, 3.21, 22.13], [4.47, 7.19, 2.55], [6.26, 5.54, 3.39], [6.26, 7.94, 4.15], [4.48, 6.33, 4.93], [6.27, 4.71, 5.76], [6.27, 7.1, 6.55], [8.04, 5.48, 7.38], [6.26, 3.88, 8.18], [6.22, 6.27, 8.92], [8.04, 4.69, 9.83], [4.33, 7.06, 10.52], [6.04, 5.38, 11.16], [8.02, 3.94, 12.33], [6.3, 5.63, 13.48], [4.43, 7.2, 14.11], [8.09, 4.87, 14.98], [6.28, 6.46, 15.75], [6.26, 4.05, 16.58], [8.05, 5.64, 17.36], [6.26, 7.22, 18.14], [6.26, 4.82, 18.94], [4.47, 6.42, 19.74], [6.26, 8.0, 20.54], [6.26, 5.58, 21.3], [4.47, 7.22, 22.14], [8.04, 7.19, 2.55], [9.82, 5.53, 3.39], [9.82, 7.93, 4.14], [8.04, 6.32, 4.95], [9.81, 4.71, 5.75], [9.82, 7.1, 6.55], [11.61, 5.48, 7.29], [9.81, 3.9, 8.15], [9.86, 6.27, 8.93], [11.68, 4.62, 9.64], [8.06, 6.41, 11.8], [10.09, 5.39, 11.18], [11.74, 3.88, 12.36], [9.83, 5.6, 13.47], [8.08, 7.35, 14.05], [11.57, 4.83, 14.98], [9.83, 6.47, 15.77], [9.83, 4.03, 16.56], [11.61, 5.63, 17.36], [9.83, 7.23, 18.16], [9.83, 4.81, 18.94], [8.04, 6.41, 19.74], [9.83, 8.01, 20.54], [9.84, 5.58, 21.3], [8.04, 7.21, 22.14], [2.54, 0.63, 9.66], [4.47, 0.69, 10.98]]}, "run_times": ["search for forms and paths on the learned potential PET-MAD, 20 runs (107 to 181 atoms): 2 to 4,764 s each on 8 vCPUs (AMD EPYC, Intel Xeon).", "search for forms and paths on the learned potential PET-MAD, 3 runs (179 to 181 atoms): 45 to 2,882 s each on 16 vCPUs (AMD EPYC, Intel Xeon).", "r²SCAN relaxations of forms, paths and saddles in the DFT code, 44 runs (107 to 181 atoms): 124 to 1,218 s each on 8 vCPUs (AMD EPYC).", "r²SCAN single point, with a search for lower electronic states, in the DFT code, 7 runs (107 to 181 atoms): 33 to 69 s each on one H100.", "PBEsol stresses of the perfect crystal, for its lattice, in the DFT code (1 atoms): 4 s on 16 vCPUs (AMD EPYC).", "PBEsol single point, with a search for lower electronic states, in the DFT code, 3 runs (180 to 181 atoms): 26 to 38 s each on one H200.", "RPBE stresses of the perfect crystal, for its lattice, in the DFT code (1 atoms): 5 s on 16 vCPUs (AMD EPYC).", "RPBE single point, with a search for lower electronic states, in the DFT code, 3 runs (180 to 181 atoms): 31 s each on one H200.", "r²SCAN single point, with a search for lower electronic states, in the DFT code, 13 runs (107 to 181 atoms): 30 to 68 s each on one H200.", "PBEsol single point, with a search for lower electronic states, in the DFT code, 4 runs (179 to 180 atoms): 516 to 609 s each on 16 vCPUs (AMD EPYC).", "RPBE single point, with a search for lower electronic states, in the DFT code, 4 runs (179 to 180 atoms): 439 to 555 s each on 16 vCPUs (AMD EPYC).", "force constants on the learned potential PET-MAD, from which DFT's optimiser starts, 5 runs (181 atoms): 60 to 146 s each on 8 vCPUs (AMD EPYC, Intel Xeon).", "r²SCAN relaxations of forms, paths and saddles in the DFT code, 6 runs (181 atoms): 15 to 24 s each on one H100.", "r²SCAN single point, with a search for lower electronic states, in the DFT code, 10 runs (108 to 181 atoms): 371 to 1,040 s each on 16 vCPUs (AMD EPYC).", "PBEsol single point, with a search for lower electronic states, in the DFT code, 4 runs (181 atoms): 30 to 33 s each on one H100.", "RPBE single point, with a search for lower electronic states, in the DFT code, 4 runs (181 atoms): 30 to 40 s each on one H100.", "PBEsol single point, with a search for lower electronic states, in the DFT code, 4 runs (107 to 108 atoms): 311 to 352 s each on 8 vCPUs (AMD EPYC).", "RPBE single point, with a search for lower electronic states, in the DFT code, 4 runs (107 to 108 atoms): 339 to 381 s each on 8 vCPUs (AMD EPYC)."]}